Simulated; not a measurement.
{"series": "Pairs of Cl on a site of O with a defect on a site of Zr in monoclinic ZrO2, at the charge -1", "what_changes": "the partner", "about": "These values are gathered from the members' own records, and the series may have further members that aren't given here. A pair of members is compared in the methods that have both. The methods disagree on it if two put it in opposite orders, each by more than any stated margin, and it's otherwise too close to tell if one is within that margin. Signs are counted likewise. A percentage is null where the mean size is within the margin. Agreement between methods doesn't show that they're right.", "quantities": [{"quantity": "the relaxation volume with the Fermi level tied to the valence band's edge, in Å³", "methods_and_checks": ["Plane-wave PAW DFT, from supercells' stresses, with each method on its own lattice. Against measurements, and as a share of their mean size, HSE06 missed the volumes of 12 dopants in Si, Ge, GaAs and diamond by 20% on average, the pressure shifts of 16 levels in Si, Ge, GaAs and InP by 19%, and the traceless dipoles of 6 defects in Si and diamond by 26%, with every clear sign right. Most of those levels' shifts are largely the band's own. No other host was checked, and so no oxide or nitride."], "members": [{"member": "Al on a site of Zr", "HSE06": 6.2, "DD-r²SCAN": 8.6, "HSEsol": 8.0}, {"member": "Ca on a site of Zr", "HSE06": 10.8, "DD-r²SCAN": 9.6, "r²SCAN": 9.9}, {"member": "Ge on a site of Zr", "HSE06": 11.2, "DD-r²SCAN": 9.2, "r²SCAN": 9.8}, {"member": "La on a site of Zr", "HSE06": 17.9, "DD-r²SCAN": 17.5, "r²SCAN": 17.4}, {"member": "Mg on a site of Zr", "HSE06": 7.5, "DD-r²SCAN": 7.5, "r²SCAN": 7.8}, {"member": "Nb on a site of Zr", "HSE06": 5.2, "DD-r²SCAN": 5.4, "r²SCAN": 5.3}, {"member": "Sc on a site of Zr", "HSE06": 7.2, "DD-r²SCAN": 6.8, "r²SCAN": 6.4}, {"member": "Si on a site of Zr", "HSE06": 4.7, "DD-r²SCAN": 5.9, "r²SCAN": 6.4}, {"member": "Sr on a site of Zr", "HSE06": 15.9, "DD-r²SCAN": 14.7, "r²SCAN": 15.2}, {"member": "Y on a site of Zr", "HSE06": 11.4, "DD-r²SCAN": 11.1, "r²SCAN": 10.9}, {"member": "a vacancy of Zr", "HSE06": 1.8, "DD-r²SCAN": 1.0, "r²SCAN": 1.0}], "agreement": {"margin": 0.7, "all methods": {"on_each_member's_sign": {"agree": 11, "disagree": 0}, "on_each_pair's_order": {"agree": 46, "disagree": 2, "too_close_to_tell": 7}}, "DD-r²SCAN against HSE06": {"on_each_member's_sign": {"agree": 11, "disagree": 0}, "on_each_pair's_order": {"agree": 47, "disagree": 2, "too_close_to_tell": 6}, "mean_difference": -0.227, "mean_absolute_difference_as_percent_of_the_mean_size": 10.1, "mean_absolute_difference_in_changes_between_members_as_percent_of_their_mean_size": 23.8}, "r²SCAN against HSE06": {"on_each_member's_sign": {"agree": 10, "disagree": 0}, "on_each_pair's_order": {"agree": 39, "disagree": 0, "too_close_to_tell": 6}, "mean_difference": -0.35, "mean_absolute_difference_as_percent_of_the_mean_size": 8.2, "mean_absolute_difference_in_changes_between_members_as_percent_of_their_mean_size": 15.5}}}]}